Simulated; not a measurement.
{"formula": "ZnTc2O8", "space_group": "P-3m1", "property": "band gap", "method": {"name": "HSE06, without phonons or spin–orbit coupling, but for the values that name the coupling", "program": "dft"}, "notes": ["HSE06's band edges were sought on its k-mesh, at points where the ground state's bands lie at or near their edges, and where its own levels pointed to a narrower gap. So a place that symmetry doesn't fix is usually taken from those bands, and is only rough.", "Coordinates of k are in the reciprocal axes of the conventional cell."], "structure": {"cell": {"a": 5.686, "c": 5.953}, "sites": [["Zn", "1a", 0, 0, 0], ["Tc", "2d", "1/3", "2/3", 0.2924], ["O", "2d", "1/3", "2/3", 0.5764], ["O", "6i", 0.1686, 0.8314, 0.198]], "relaxed_in": "r²SCAN+rVV10", "starting_structure": "a guess, made by putting other elements into another crystal's structure, and relaxing or resizing it with learned potentials"}, "values": {"band_gap_eV": 4.63, "gap_type": "indirect", "valence_top_at": "Γ", "conduction_bottom_at": "near k = (0.33, 0, 0.43)", "least_direct_gap_eV": 4.72, "least_direct_gap_at": "L", "band_gap_with_spin_orbit_eV": 4.62}, "ground_state": {"method": "r²SCAN+rVV10", "program": "dft", "energy_above_hull_meV_per_atom": 0, "band_gap_eV": 3.56, "magnetic_order": "none"}, "notes_on_the_results": {"notes": ["The gap with spin–orbit coupling is HSE06's, less the 0.01 eV that the coupling takes from the gap in r²SCAN on this structure."], "on_the_method": {"known_error": "In our tests on 35 oxides of early transition metals to which it gave over 4 eV, HSE06's gap was always wider than the measured one, mostly an edge of absorption, by 1.0 eV on average."}}, "run_times": {"this_property": ["HSE06 single point with band energies (11 atoms, 48 k-points, bands at 1 k-point): 11 s on 16 vCPUs (AMD EPYC).", "r²SCAN single point, 2 runs (11 atoms): 5 s (4×4×4 k-mesh) and 6 s (336 k-points) on 4 vCPUs (AMD EPYC).", "r²SCAN single point with band energies, 3 runs (11 atoms, 4×4×4 k-mesh): from 6 s (bands at 15 k-points) to 11 s (bands at 79 k-points) on 4 vCPUs (AMD EPYC), summing to 26 s.", "r²SCAN+SOC single point with band energies (11 atoms, 4×4×4 k-mesh, with a search for the band edges over many further k-points): 7 s on 16 vCPUs (AMD EPYC).", "Together these used 7.3 vCPU-minutes.", "Of these, the runs added for a study of the band edges with spin–orbit coupling (methods run: r²SCAN, r²SCAN+SOC) used 4.3 vCPU-minutes.", "A calculation may also rest on runs that weren't added for it."]}}